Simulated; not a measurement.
{"material": "I-42d CuInSe₂(101) on P6₃/mmc MoSe₂(0001)", "family": "junctions of semiconductors and insulators", "design": {"substrate": "MoSe2", "film": "CuInSe2", "fit": 1}, "method": "One abrupt interface between two stoichiometric slabs in vacuum, at 0 K, with the film strained to the substrate. Indices are on the axes of each space group's standard setting. Each crystal was relaxed beforehand in r²SCAN+rVV10 in VASP. The learned potential PET-MAD ranked its faces and endings, and with D3 chose the arrangement, and but for magnetic metals and some other magnets set the film's thinning and inner displacements and each slab's far face, which DFT holds as they are. r²SCAN+rVV10 in our DFT code (PAW, 480 eV, dipole correction) relaxed up to 6 Å on each side of the interface, and the same atoms of each slab alone, for up to three pairs of endings. The values are those of the pair with the highest work of separation less the cost of its two cuts, which is the potential's less what the bare slabs gain in DFT. Band edges are those of the unstrained bulk crystals in HSE06, plus any spin–orbit shift from r²SCAN in VASP, lined up by the atoms' potentials in each slab's middle, and followed to the interface along any field there.", "check_against_measurements": {"summary": "The valence offsets were compared with published measurements on 103 pairs, whatever face was measured, and the conduction offsets on 40, many of them derived from measured gaps. They were 0.91 and 0.93 eV off (root mean square). Half of the valence offsets were within 0.38 eV, but 19 missed by over 1 eV, and the worst by 3.9 eV. Sorted afterwards, those with a face that is said to be made neutral by a partly filled plane, or with a warning of a field, did no better than predicting no change, and those with a gap of over 6 eV were about 1.2 eV off. The work and the dipole are unchecked. About a fifth of the library was added after this comparison: most of its magnets, ordered alloys and semimetals, every crystal of over 24 atoms, and those with Pr, Nd or a noble gas.", "properties": {"valence offset": {"bar": "missed, with a mean error in a change of 0.92 eV, against a bar of 0.35 and 1.76 for predicting no change", "least_change_taken_as_resolved": "0.95 eV"}, "conduction offset": {"bar": "missed, with a mean error in a change of 0.70 eV, against a bar of 0.35 and 1.42 for predicting no change", "least_change_taken_as_resolved": "0.95 eV"}}}, "known_limit": "Our DFT code often warns that a k-mesh, which is shifted off Γ, lacks the crystal's symmetry. For 107 bulk crystals with that warning, the HSE06 gaps were within 0.1 eV of VASP's. Its effect on the slabs is untested.", "warnings": ["Nothing tests how far the two crystals would react in time, or whether this interface could be grown. Other faces, endings or oxygen contents can give very different values."], "caution": "Some of these results are doubtful; see the notes after them.", "substrate": {"formula": "MoSe2", "space_group": "P6_3/mmc", "lattice_lengths_A": [3.31, 3.31, 13.126], "face": "(0001)", "cells_in_the_ending": 1, "outer_planes_before_relaxing": "Se, Mo at 1.7 Å", "on_the_relaxed_bare_face": "each element's outermost atom lies at a depth of 0.0 Å for Se and 1.7 Å for Mo", "hse06_gap_eV": 1.4, "r2scan_rvv10_gap_without_spin_orbit_coupling_eV": 1.0, "spin_orbit_coupling_included": true, "bare_ionisation_energy_eV": 5.4, "bare_electron_affinity_eV": 4.0}, "film": {"formula": "CuInSe2", "space_group": "I-42d", "lattice_lengths_A": [5.786, 5.786, 11.613], "face": "(101)", "cells_in_the_ending": 1, "outer_planes_before_relaxing": "Cu, Se at 0.6 Å, Cu at 1.3 Å, Se at 1.8 Å", "on_the_relaxed_bare_face": "each element's outermost atom lies at a depth of 0.0 Å for Se, 0.7 Å for Cu and 2.2 Å for In", "note": "The lattice lengths are the unstrained crystal's, and the bare levels the strained film's.", "hse06_gap_eV": 0.74, "r2scan_rvv10_gap_without_spin_orbit_coupling_eV": 0.03, "spin_orbit_coupling_included": true, "bare_ionisation_energy_eV": 5.58, "bare_electron_affinity_eV": 4.84}, "fit": "2 cells of CuInSe₂(101) on 8 of MoSe₂(0001), with [010] along [1-100], in 75.9 Å² and 176 atoms; the film is strained by +2.0% and −0.9% in the plane and −0.3% along its normal", "values": {"valence_offset_eV": 0.05, "conduction_offset_eV": -0.61, "work_of_separation_J_per_m2": 0.23, "shortest_distance_across_A": 2.49, "interface_dipole_eV": 0.23, "alignment": "between types I and II, as the two valence edges are nearly level"}, "standard_errors": {"valence_offset_eV": 0.16, "conduction_offset_eV": 0.16, "interface_dipole_eV": 0.11, "shortest_distance_across_A": 0.44}, "definitions": {"valence_offset_eV": "The film's valence edge less the substrate's.", "conduction_offset_eV": "The film's conduction edge less the substrate's.", "work_of_separation_J_per_m2": "The energy to part the interface into two relaxed slabs, with the film still strained.", "shortest_distance_across_A": "The shortest distance between an atom of the substrate and one of the film.", "interface_dipole_eV": "How far joining raises the film's levels against the substrate's, from where a common vacuum level puts them.", "standard_errors": "Rough allowances for tied endings, a field in a slab, charge in r²SCAN's bands or a semimetal's gap on the k-mesh. They aren't statistical, and leave out the method's own error."}, "search": ["the learned potential PET-MAD, with D3's dispersion, relaxed 32 placings of 2 pairs of endings, and has a work of separation of 0.27 J/m² for this one", "MoSe₂ ends, before relaxing and in one cell of its face, in Se, Mo at 1.7 Å", "CuInSe₂ ends, before relaxing and in one cell of its face, in Cu, Se at 0.6 Å, Cu at 1.3 Å, Se at 1.8 Å"], "other_endings": ["in the same DFT with CuInSe₂ ending in Se, In at 0.8 Å, Se at 1.5 Å, In at 2.1 Å, which ranks 0.01 J/m² behind: valence offset −0.26 eV, conduction offset −0.92 eV, dipole +0.00 eV and work of separation 0.22 J/m², with a bare ionisation energy of 5.66 eV for CuInSe₂ and Se–Se nearest across (its joined cell's furthest atom, of In, moved 0.78 Å)", "another pair of endings ties with the first, in this ranking or in the potential's alone, so its values could have come first"], "bonding": "shortest distance across 2.49 Å (Cu–Se, the film's atom first); contacts within 1.17 times their covalent radii and 0.7 Å of both atoms' shortest: Cu–Se 1.3 per nm² at 2.49 Å", "structure": {"cell_A": [[0.0, 5.733, 0.0], [-13.24, 0.0, 0.0], [0.0, 0.0, 64.0]], "symbols": "Se Mo Se Se Mo Se Se Mo Se Se Mo Se Se Mo Se Se Mo Se Se Mo Se Se Mo Se Se Mo Se Se Mo Se Se Mo Se Se Mo Se Se Mo Se Se Mo Se Se Mo Se Se Mo Se Se Mo Se Se Mo Se Se Mo Se Se Mo Se Se Mo Se Se Mo Se Se Mo Se Se Mo Se Se Mo Se Se Mo Se Se Mo Se Se Mo Se Se Mo Se Se Mo Se Se Mo Se Se Mo Se Se In Se In Se Cu Se Cu Se In Se In Se Cu Se Cu Se In Se In Se Cu Se Cu Se In Se In Se Cu Se Cu Se In Se In Se Cu Se Cu Se In Se In Se Cu Se Cu Se In Se In Se Cu Se Cu Se In Se In Se Cu Se Cu Se In Se In Se Cu Se Cu Se In Se In Se Cu Se Cu", "substrate_atoms": 96, "positions_from_the_learned_potential_A": [[-8.27, 0.96, 6.72], [-9.93, 1.91, 8.38], [-8.27, 0.95, 10.02], [-9.93, 1.91, 13.31], [-8.27, 0.96, 14.97], [-9.93, 1.91, 16.63], [-8.27, 0.96, 19.87], [-9.93, 1.91, 21.53], [-8.27, 0.96, 23.19], [-9.92, 1.89, 26.46], [-8.26, 0.93, 28.1], [-9.92, 1.86, 29.73], [-9.93, 3.82, 6.72], [-11.58, 4.78, 8.38], [-9.93, 3.82, 10.02], [-11.58, 4.78, 13.31], [-9.93, 3.82, 14.97], [-11.58, 4.78, 16.63], [-9.93, 3.82, 19.87], [-11.58, 4.78, 21.53], [-9.93, 3.82, 23.19], [-11.58, 4.75, 26.46], [-9.93, 3.8, 28.12], [-11.59, 4.76, 29.75], [-4.96, 0.96, 6.72], [-6.62, 1.91, 8.38], [-4.96, 0.95, 10.02], [-6.62, 1.91, 13.31], [-4.96, 0.96, 14.97], [-6.62, 1.91, 16.63], [-4.96, 0.96, 19.87], [-6.62, 1.91, 21.53], [-4.96, 0.96, 23.19], [-6.61, 1.9, 26.45], [-4.96, 0.94, 28.1], [-6.61, 1.89, 29.77], [-6.62, 3.82, 6.72], [-8.27, 4.78, 8.38], [-6.62, 3.82, 10.02], [-8.27, 4.78, 13.31], [-6.62, 3.82, 14.97], [-8.27, 4.78, 16.63], [-6.62, 3.82, 19.87], [-8.27, 4.78, 21.53], [-6.62, 3.82, 23.19], [-8.27, 4.75, 26.46], [-6.62, 3.8, 28.11], [-8.27, 4.76, 29.79], [-1.65, 0.96, 6.72], [-3.31, 1.91, 8.38], [-1.65, 0.95, 10.02], [-3.31, 1.91, 13.31], [-1.66, 0.96, 14.97], [-3.31, 1.91, 16.63], [-1.66, 0.96, 19.87], [-3.31, 1.91, 21.53], [-1.66, 0.96, 23.19], [-3.3, 1.9, 26.44], [-1.64, 0.94, 28.1], [-3.3, 1.92, 29.72], [-3.31, 3.82, 6.72], [-4.96, 4.78, 8.38], [-3.31, 3.82, 10.02], [-4.96, 4.78, 13.31], [-3.31, 3.82, 14.97], [-4.96, 4.78, 16.63], [-3.31, 3.82, 19.87], [-4.96, 4.78, 21.53], [-3.31, 3.82, 23.19], [-4.97, 4.76, 26.45], [-3.3, 3.82, 28.08], [-4.96, 4.75, 29.74], [-11.58, 0.96, 6.72], [-13.24, 1.91, 8.38], [-11.58, 0.95, 10.02], [0.0, 1.91, 13.31], [-11.58, 0.96, 14.97], [0.0, 1.91, 16.63], [-11.58, 0.96, 19.87], [0.0, 1.91, 21.53], [-11.58, 0.96, 23.19], [-13.24, 1.9, 26.45], [-11.59, 0.93, 28.1], [-13.24, 1.89, 29.77], [-13.24, 3.82, 6.72], [-1.65, 4.78, 8.38], [-13.24, 3.82, 10.02], [-1.66, 4.78, 13.31], [0.0, 3.82, 14.97], [-1.66, 4.78, 16.63], [0.0, 3.82, 19.87], [-1.66, 4.78, 21.53], [0.0, 3.82, 23.19], [-1.64, 4.77, 26.44], [-0.0, 3.8, 28.1], [-1.65, 4.76, 29.76], [-12.73, 0.49, 57.28], [-4.24, 4.29, 55.91], [-2.03, 3.05, 56.12], [-0.2, 4.71, 55.34], [-4.68, 0.56, 54.38], [-2.71, 2.01, 54.07], [-0.82, 0.6, 53.36], [-5.47, 4.71, 52.72], [-3.54, 3.33, 52.21], [-1.5, 4.74, 51.42], [-12.76, 3.15, 50.77], [-4.15, 1.87, 50.13], [-2.09, 0.46, 49.32], [-0.19, 1.87, 48.83], [-4.82, 3.5, 48.19], [-2.84, 4.74, 47.55], [-0.93, 3.33, 47.05], [-5.48, 1.87, 46.25], [-3.5, 0.28, 45.61], [-1.52, 1.87, 44.96], [-12.7, 0.46, 44.16], [-4.17, 4.74, 43.67], [-2.19, 3.5, 43.03], [-0.21, 4.74, 42.38], [-4.91, 0.46, 41.89], [-2.85, 1.87, 41.09], [-0.87, 0.28, 40.45], [-5.51, 4.74, 39.8], [-3.45, 3.33, 39.0], [-1.54, 4.74, 38.51], [-12.8, 3.5, 37.86], [-4.22, 1.87, 37.23], [-2.31, 0.47, 36.76], [-0.28, 1.9, 35.93], [-4.92, 3.16, 35.32], [-2.96, 4.79, 34.66], [-0.8, 3.46, 33.88], [-5.32, 1.48, 33.73], [-3.67, 0.31, 32.58], [-2.09, 1.86, 32.95], [-6.11, 3.35, 57.28], [-10.86, 1.42, 55.91], [-8.65, 0.18, 56.12], [-6.82, 1.84, 55.34], [-11.3, 3.43, 54.38], [-9.33, 4.87, 54.07], [-7.44, 3.47, 53.36], [-12.09, 1.85, 52.72], [-10.16, 0.46, 52.21], [-8.12, 1.87, 51.42], [-6.14, 0.28, 50.77], [-10.77, 4.74, 50.13], [-8.71, 3.33, 49.32], [-6.81, 4.74, 48.83], [-11.44, 0.63, 48.19], [-9.46, 1.87, 47.55], [-7.55, 0.46, 47.05], [-12.1, 4.74, 46.25], [-10.12, 3.15, 45.61], [-8.14, 4.74, 44.96], [-6.08, 3.33, 44.16], [-10.79, 1.87, 43.67], [-8.81, 0.63, 43.03], [-6.83, 1.87, 42.38], [-11.53, 3.33, 41.89], [-9.47, 4.74, 41.09], [-7.49, 3.15, 40.45], [-12.13, 1.87, 39.8], [-10.07, 0.46, 39.0], [-8.16, 1.87, 38.51], [-6.18, 0.63, 37.86], [-10.8, 4.7, 37.24], [-8.89, 3.32, 36.72], [-6.9, 4.79, 35.88], [-11.47, 0.38, 35.4], [-9.51, 1.96, 34.57], [-7.48, 0.46, 33.72], [-11.86, 4.48, 33.83], [-10.35, 3.29, 32.58], [-8.61, 4.78, 32.22]], "relaxed_positions_A": [[-8.27, 0.96, 6.72], [-9.93, 1.91, 8.38], [-8.27, 0.95, 10.02], [-9.93, 1.91, 13.31], [-8.27, 0.96, 14.97], [-9.93, 1.91, 16.63], [-8.27, 0.96, 19.87], [-9.93, 1.91, 21.53], [-8.27, 0.96, 23.19], [-9.92, 1.89, 26.43], [-8.26, 0.93, 28.08], [-9.92, 1.86, 29.72], [-9.93, 3.82, 6.72], [-11.58, 4.78, 8.38], [-9.93, 3.82, 10.02], [-11.58, 4.78, 13.31], [-9.93, 3.82, 14.97], [-11.58, 4.78, 16.63], [-9.93, 3.82, 19.87], [-11.58, 4.78, 21.53], [-9.93, 3.82, 23.19], [-11.58, 4.75, 26.43], [-9.93, 3.8, 28.1], [-11.6, 4.77, 29.74], [-4.96, 0.96, 6.72], [-6.62, 1.91, 8.38], [-4.96, 0.95, 10.02], [-6.62, 1.91, 13.31], [-4.96, 0.96, 14.97], [-6.62, 1.91, 16.63], [-4.96, 0.96, 19.87], [-6.62, 1.91, 21.53], [-4.96, 0.96, 23.19], [-6.61, 1.89, 26.43], [-4.96, 0.94, 28.08], [-6.61, 1.89, 29.76], [-6.62, 3.82, 6.72], [-8.27, 4.78, 8.38], [-6.62, 3.82, 10.02], [-8.27, 4.78, 13.31], [-6.62, 3.82, 14.97], [-8.27, 4.78, 16.63], [-6.62, 3.82, 19.87], [-8.27, 4.78, 21.53], [-6.62, 3.82, 23.19], [-8.28, 4.75, 26.44], [-6.62, 3.79, 28.09], [-8.27, 4.76, 29.77], [-1.65, 0.96, 6.72], [-3.31, 1.91, 8.38], [-1.65, 0.95, 10.02], [-3.31, 1.91, 13.31], [-1.66, 0.96, 14.97], [-3.31, 1.91, 16.63], [-1.66, 0.96, 19.87], [-3.31, 1.91, 21.53], [-1.66, 0.96, 23.19], [-3.31, 1.9, 26.42], [-1.65, 0.94, 28.08], [-3.3, 1.92, 29.72], [-3.31, 3.82, 6.72], [-4.96, 4.78, 8.38], [-3.31, 3.82, 10.02], [-4.96, 4.78, 13.31], [-3.31, 3.82, 14.97], [-4.96, 4.78, 16.63], [-3.31, 3.82, 19.87], [-4.96, 4.78, 21.53], [-3.31, 3.82, 23.19], [-4.97, 4.76, 26.42], [-3.31, 3.82, 28.07], [-4.97, 4.75, 29.73], [-11.58, 0.96, 6.72], [-13.24, 1.91, 8.38], [-11.58, 0.95, 10.02], [0.0, 1.91, 13.31], [-11.58, 0.96, 14.97], [0.0, 1.91, 16.63], [-11.58, 0.96, 19.87], [0.0, 1.91, 21.53], [-11.58, 0.96, 23.19], [-13.24, 1.9, 26.42], [-11.58, 0.94, 28.08], [-13.24, 1.89, 29.75], [-13.24, 3.82, 6.72], [-1.65, 4.78, 8.38], [-13.24, 3.82, 10.02], [-1.66, 4.78, 13.31], [0.0, 3.82, 14.97], [-1.66, 4.78, 16.63], [0.0, 3.82, 19.87], [-1.66, 4.78, 21.53], [0.0, 3.82, 23.19], [-1.65, 4.77, 26.42], [0.0, 3.8, 28.08], [-1.65, 4.76, 29.74], [-12.73, 0.49, 57.29], [-4.24, 4.29, 55.92], [-2.03, 3.05, 56.13], [-0.2, 4.71, 55.35], [-4.68, 0.57, 54.39], [-2.71, 2.01, 54.08], [-0.82, 0.6, 53.37], [-5.47, 4.72, 52.73], [-3.54, 3.33, 52.22], [-1.5, 4.74, 51.42], [-12.75, 3.15, 50.78], [-4.15, 1.87, 50.14], [-2.09, 0.46, 49.33], [-0.19, 1.88, 48.84], [-4.82, 3.5, 48.2], [-2.84, 4.74, 47.56], [-0.93, 3.33, 47.06], [-5.48, 1.87, 46.26], [-3.5, 0.28, 45.62], [-1.52, 1.87, 44.97], [-12.7, 0.46, 44.17], [-4.17, 4.74, 43.68], [-2.19, 3.5, 43.04], [-0.2, 4.74, 42.39], [-4.91, 0.46, 41.9], [-2.85, 1.87, 41.1], [-0.87, 0.28, 40.45], [-5.51, 4.74, 39.81], [-3.45, 3.33, 39.0], [-1.54, 4.74, 38.52], [-12.8, 3.5, 37.87], [-4.21, 1.88, 37.25], [-2.3, 0.47, 36.77], [-0.28, 1.9, 35.94], [-4.91, 3.16, 35.33], [-2.95, 4.79, 34.67], [-0.79, 3.46, 33.88], [-5.3, 1.48, 33.75], [-3.68, 0.3, 32.57], [-2.12, 1.86, 32.99], [-6.11, 3.36, 57.29], [-10.86, 1.43, 55.92], [-8.65, 0.19, 56.13], [-6.82, 1.84, 55.35], [-11.3, 3.43, 54.39], [-9.33, 4.87, 54.08], [-7.44, 3.47, 53.37], [-12.09, 1.85, 52.73], [-10.16, 0.46, 52.22], [-8.12, 1.87, 51.42], [-6.14, 0.28, 50.78], [-10.77, 4.74, 50.14], [-8.71, 3.33, 49.33], [-6.81, 4.74, 48.84], [-11.44, 0.63, 48.2], [-9.46, 1.87, 47.56], [-7.55, 0.46, 47.06], [-12.1, 4.74, 46.26], [-10.12, 3.15, 45.62], [-8.14, 4.74, 44.97], [-6.08, 3.33, 44.17], [-10.79, 1.88, 43.68], [-8.81, 0.63, 43.04], [-6.82, 1.87, 42.39], [-11.53, 3.33, 41.9], [-9.47, 4.74, 41.1], [-7.49, 3.15, 40.45], [-12.13, 1.87, 39.81], [-10.07, 0.46, 39.0], [-8.16, 1.88, 38.52], [-6.18, 0.63, 37.87], [-10.8, 4.7, 37.25], [-8.9, 3.32, 36.73], [-6.9, 4.78, 35.9], [-11.46, 0.39, 35.41], [-9.51, 1.97, 34.57], [-7.47, 0.46, 33.73], [-11.86, 4.48, 33.85], [-10.37, 3.29, 32.58], [-8.61, 4.76, 32.24]], "largest_force_eV_per_A": 0.037}, "notes_on_the_results": {"warnings": ["r²SCAN all but closes CuInSe₂'s gap, so its edges are less sure.", "Alone, the slab of CuInSe₂ has rearranged, moving an atom of Cu by 1.2 Å, much as in the joined cell. Its bare levels are that slab's, and the work is measured against it."]}, "run_times": ["structure search with the learned potential PET-MAD and D3 (176 atoms): 289 s on 16 vCPUs (AMD EPYC).", "r²SCAN+rVV10 potentials and edges of a bulk crystal in our DFT code, 2 runs (6 to 8 atoms): 5 to 10 s each on 16 vCPUs (AMD EPYC).", "HSE06 band edges of a bulk crystal in our DFT code, 2 runs (6 to 8 atoms): 9 to 13 s each on 16 vCPUs (AMD EPYC).", "r²SCAN+rVV10 relaxation of a slab in our DFT code, 5 runs (80 to 176 atoms): 113 to 1,062 s each on 16 vCPUs (AMD EPYC).", "r²SCAN+rVV10 single point of a slab in our DFT code, 5 runs (80 to 176 atoms): 101 to 478 s each on 16 vCPUs (AMD EPYC)."]}